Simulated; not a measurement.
{"reaction": "RuOF4 + SiH2Cl2 → Ru(SiH2ClO)ClF4", "what": "Addition in the gas: the Si–Cl bond of SiH2Cl2 adds across Ru=O, with Cl going to Ru.", "about": "One reaction of two uncharged molecules in the gas. The first is a precursor for atomic layer or chemical vapour deposition, a fragment of one or the product of its earlier exchanges, and the other a co-reactant, etchant, by-product or radical that it may meet. Such reactions run where doses overlap, and are only analogues of those on a surface. The reaction was listed by rule, so the same pair may react faster in another way, and its molecules may never have been made. Each is taken as a monomer, though some, such as BH3 and many of Al's, dimerise. Formulas show which atoms are joined, and no multiple bonds.", "method": {"program": "PySCF 2.15.1, in Gaussian basis sets with density fitting. Elements beyond Kr have scalar-relativistic core potentials, and lighter ones no relativity.", "search": "The learned potential OrbMol-v2 searched each molecule's shapes, conformers and spins. It sought the path from random guesses with the bonds half made, and by drawing the free molecules together, and followed each saddle down on both sides. Isomers of one complex are taken to interconvert freely.", "structures": "The lowest few forms of each molecule and the lowest path's saddles were relaxed in ωB97X-D3(BJ), in def2-TZVP with def2-SVP on C and H. So were that path's intermediates, and the reactants' complex and the deepest one where the potential binds them by over 34 kJ/mol, in one whole spin. That functional also gave the harmonic vibrations (by finite differences), the dipoles, the Mayer bond orders and the Hirshfeld charges, whose free atoms are spherical, spin-restricted Hartree–Fock ones.", "energies": "Single points on those structures in def2-TZVPD, with no counterpoise correction. ωB97M-V is the main method, and each molecule has the spin that is lowest in it. Open shells are unrestricted, and so is a singlet saddle, pair's complex or molecule with a partly filled d shell, where ωB97X-D3(BJ) finds that lower. Those states were tested for stability only in that functional, from which the others start. The d⁰ molecules of Cr, Ru and Os were tested too, unless a doubt says otherwise, but are taken as open shells only where all four functionals prefer that by 8 kJ/mol or more, since exact exchange favours it. Other singlet molecules are restricted and untested. r²SCAN has no exact exchange, and usually puts barriers too low. Spin–orbit coupling is left out, but for the levels of free O, OH and halogen atoms, which are from separate first-order PBE0 runs in our DFT code.", "thermal_terms": "Ideal gases at 1 bar, of rigid rotors with unscaled harmonic vibrations, each in one conformer. The entropy of modes under about 100 cm⁻¹ is damped by Grimme's formula. All the methods share these terms.", "rates": "Transition-state theory from the free reactants over each saddle, with Eckart's tunnelling. That is in series with their meeting, as hard spheres 5 Å across, and with the products' parting, by detailed balance with such a meeting (or for a single product, with its falling apart at kT/h). They're forward rates, in the limit of high pressure, with any complex in a steady state. An error of 10 kJ/mol changes one eightfold at 300 °C. The shared entropies' error can be tenfold too, and isn't in the spread."}, "known_errors": ["Against measurements on small molecules, ωB97M-V missed three of our five marks. Its reaction enthalpies are off by 7 kJ/mol on average (8%) in 27 cases with no transition metal, which passed, and by 20 (24%) in 14 with one, which missed. Its 16 rates of abstraction are off threefold on average, which passed. Its 12 other rates are off twentyfold, and their changes between like cases by 106%, which missed. The worst are its only two of transition metals: Ti(NMe2)4 with NH3 is ten million times too slow, for no known reason, and Fe(CO)4 with H2, which changes spin, 20,000 times too fast. Its 20 activation energies are off by 7 kJ/mol (42%), which missed. In that order CCSD(T), which lacks that Ti case, is off by 6%, 16%, elevenfold, eightfold and 21%. Four more cases have no calculated rate. Nearly all the rates are of silanes and germanes, and none is of Mo, W, Ru, Rh or Ir, nor of an exchange between centres, a silylation, an addition to an oxo or a transfer of O.", "In 47 random cases with a rate, most of them small, a separate search from other random starts gave one over ten times higher in 1 (2%), by 300,000 times, and over ten times lower in 2.", "DFT refines only the potential's lowest saddle for a stage, unless that fails. "], "molecules": {"RuOF4": {"spin": "singlet", "other_spins_over_it_kJ_mol": {"triplet": {"ωB97M-V": 39.7, "PW6B95-D3(BJ)": 29.9, "PBE0-D3(BJ)": 22.1, "r²SCAN-D4": 12.0}}, "charges_e": ["Ru +1.00"], "dipole_D": 2.36, "symmetry_number": 4}, "SiH2Cl2": {"spin": "singlet", "reacting_bonds": ["Si–Cl 2.04 Å, order 1.18"], "charges_e": ["Si +0.35"], "dipole_D": 1.23, "symmetry_number": 2}, "Ru(SiH2ClO)ClF4": {"spin": "triplet", "reacting_bonds": ["Ru–Cl 2.42 Å, order 0.63", "Si–O 1.61 Å, order 1.22"], "charges_e": ["Ru +0.88", "Si +0.43"], "dipole_D": 5.53, "symmetry_number": 1}}, "the_parted_bond_in_the_product": "Si–Cl 3.50 Å, order 0.00", "reaction_enthalpy_at_298_K_kJ_mol": {"ωB97M-V": 18.3, "PW6B95-D3(BJ)": 7.3, "PBE0-D3(BJ)": 5.5, "r²SCAN-D4": -5.5, "range": "23.8 kJ/mol, 260% of their mean size", "signs": "differ"}, "of_which_zero_point_kJ_mol": 2.5, "reaction_entropy_at_298_K_J_mol_K": -152.4, "ωB97M-V_reaction_free_energy_at_1_bar_kJ_mol": {"100 °C": 75.5, "200 °C": 91.0, "300 °C": 106.2, "400 °C": 121.2}, "paths": [{"whole_spin": "singlet", "tries": 192, "path": "The lowest found. A lower one may exist.", "stages": [{"saddle_between": "the reactants' complex and the product, by descents in DFT", "imaginary_mode_cm-1": "201i", "enthalpy_over_the_free_reactants_at_298_K_kJ_mol": {"ωB97M-V": 149.2, "PW6B95-D3(BJ)": 126.0, "PBE0-D3(BJ)": 124.3, "r²SCAN-D4": 96.9, "range": "52.3 kJ/mol, 42% of their mean size", "signs": "agree"}, "of_which_zero_point_kJ_mol": 1.3, "entropy_at_298_K_J_mol_K": -167.2, "parting": ["Si–Cl 2.35 Å, order 0.62"], "forming": ["Ru–Cl 2.43 Å, order 0.70", "Si–O 1.93 Å, order 0.52"], "charge_on_the_first_reactants_atoms_e": -0.09, "spin_on_them": -0.01, "structure_Å": "Ru 0.00 0.00 0.00; F -0.21 0.28 -1.77; F -1.59 0.91 0.25; F -0.97 -1.52 0.09; F 1.44 -1.08 -0.41; O 0.97 1.20 0.69; Cl 0.18 -0.53 2.36; Si 1.80 1.17 2.43; H 2.94 0.35 1.99; H 1.55 1.18 3.88; Cl 2.16 3.17 2.14"}]}, {"whole_spin": "triplet", "tries": 216, "path": "The lowest found, which DFT didn't confirm whole, so it has no rate. A lower one may exist.", "stages": [{"no_saddle_in_DFT": "The potential has one between the reactants' complex and the product. DFT converged one from it, but its descents didn't reach those minima.", "electronic_energy_of_the_potentials_saddle_over_the_free_reactants_kJ_mol": {"ωB97M-V": 145.3, "PW6B95-D3(BJ)": 123.8, "PBE0-D3(BJ)": 122.2, "r²SCAN-D4": 93.7, "range": "51.6 kJ/mol, 43% of their mean size", "signs": "agree"}}]}], "rates": {"whole_spin": "singlet", "caution": "Some of these results are doubtful; see the notes after them.", "°C": [100, 200, 300, 400], "log10_rate_constant_cm3_per_molecule_and_s": {"ωB97M-V": [-36.1, -31.5, -28.5, -26.3], "PW6B95-D3(BJ)": [-32.8, -28.9, -26.4, -24.5], "PBE0-D3(BJ)": [-32.6, -28.7, -26.2, -24.4], "r²SCAN-D4": [-28.7, -25.7, -23.7, -22.3], "range": [7.4, 5.8, 4.8, 4.0]}, "ωB97M-V_log10_chance_per_collision": [-26.5, -22.0, -19.0, -16.9], "ωB97M-V_limited_at_300_°C_by": "a saddle", "ωB97M-V_tunnelling_factor_at_the_highest_saddle": [1.0, 1.0, 1.0, 1.0], "notes_on_the_results": {"caution": ["The triplet path has no rate, and may lie lower, so the real rate may be far higher than the one given."]}}, "doubts": ["A single product has to lose its energy in collisions, so at a reactor's low pressure the rate can be far lower, or the product may fall apart in another way.", "Some of these results are doubtful; see the notes after them."], "notes_on_the_results": {"doubts": ["Ru(SiH2ClO)ClF4 mixes spins (⟨S²⟩ is 2.98 in ωB97M-V, for 2), so one determinant describes it poorly, and nothing was projected out.", "In ωB97X-D3(BJ) Ru(SiH2ClO)ClF4 has a triplet form at least 360 kJ/mol lower, in which one Si–H bond has parted and a new Cl–H bond has formed and a new F–Si bond has formed, so it may not last.", "The singlet saddle mixes spins (⟨S²⟩ is 0.55 in ωB97M-V, for 0), so one determinant describes it poorly, and nothing was projected out.", "On the potential the singlet saddle's descent towards the products stops in a strained form, about 25 kJ/mol over them. The way between the two wasn't sought, so the barrier may be higher.", "The rate is the singlet path's, which the products in their lowest spins can reach only by a change of spin. That crossing wasn't calculated, and can make it far slower, unless they can first form in that spin at little cost.", "The triplet path has no rate, and may lie lower, so the real rate may be far higher than the one given."]}, "run_times": ["search over shapes, conformers and spins, with the learned potential OrbMol-v2, 3 runs (5 to 11 atoms): 13 to 119 s each on 4 vCPUs (AMD EPYC, Intel Xeon).", "ωB97X-D3(BJ) relaxations and vibrations, and single points in four functionals, in PySCF, 3 runs (6 to 11 atoms): 3,253 to 10,374 s each on 16 vCPUs (AMD EPYC).", "ωB97X-D3(BJ) relaxations and vibrations, and single points in four functionals, in PySCF (5 atoms): 66 s on 4 vCPUs (AMD EPYC).", "search for a reaction's path, with the learned potential OrbMol-v2, 4 runs (11 atoms): 250 to 455 s each on 16 vCPUs (AMD EPYC).", "ωB97X-D3(BJ) saddle search and vibrations, and single points in four functionals, in PySCF, 2 runs (11 atoms): 6,541 to 13,048 s each on 16 vCPUs (AMD EPYC)."]}